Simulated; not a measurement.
{"series": "Adsorption of H2S on H-ended (100) faces", "what_changes": "the semiconductor", "about": "These values are gathered from the members' own records, and the series may have further members that aren't given here. A pair of members is compared in the methods that have both. The methods disagree on it if two put it in opposite orders, each by more than any stated margin, and it's otherwise too close to tell if one is within that margin. Signs are counted likewise. A percentage is null where the mean size is within the margin. Agreement between methods doesn't show that they're right.", "quantities": [{"quantity": "adsorption energy, in eV", "methods_and_checks": ["Plane-wave PAW DFT, with one adsorbate in a periodic slab's cell. A learned potential proposed the poses, r²SCAN+rVV10 relaxed the best, and the other functionals took its lowest structure, which they relaxed again on metals and left as it was elsewhere, so another form may be lower in them. Each value is for the lowest structure found in which the adsorbate stays whole, counted from the clean slab and the free adsorbate, and is negative for binding. A member that reacted in every start, or in effect in its lowest structure, is missing. Reactions weren't searched for and no barrier was calculated, so a member with no remark on a lower product may be only metastable too. Members can also differ in their cell, as each one's coverage shows, and unlike surfaces in their slab's thickness and in how fully they're ended."], "members": [{"member": "diamond(100)-(2×1), with one H on each dimer atom", "note": "1.0 per nm²; no bond to the surface; its class is unchecked against measurements", "r²SCAN+rVV10": -0.16, "rev-vdW-DF2": -0.14, "RPBE-D3": -0.17, "HSE06-D3": -0.18, "ωB97M-V": -0.18}, {"member": "Si(100)-(2×1), with one H on each dimer atom", "note": "0.8 per nm²; no bond to the surface; its class is unchecked against measurements", "r²SCAN+rVV10": -0.19, "rev-vdW-DF2": -0.19, "RPBE-D3": -0.18, "HSE06-D3": -0.27, "ωB97M-V": -0.25}, {"member": "Si₀.₅Ge₀.₅(100)-(2×1), with one H on each dimer atom", "note": "0.8 per nm²; no bond to the surface; its class is unchecked against measurements", "r²SCAN+rVV10": -0.22, "rev-vdW-DF2": -0.21, "RPBE-D3": -0.22, "HSE06-D3": -0.3, "ωB97M-V": -0.27}, {"member": "Ge(100)-(2×1), with one H on each dimer atom", "note": "0.8 per nm²; no bond to the surface; its class is unchecked against measurements", "r²SCAN+rVV10": -0.22, "rev-vdW-DF2": -0.2, "RPBE-D3": -0.22, "HSE06-D3": -0.31, "ωB97M-V": -0.27}, {"member": "GaAs(100)-(2×2), ending in As dimers with one H each", "note": "0.8 per nm²; no bond to the surface; its class is unchecked against measurements", "r²SCAN+rVV10": -0.31, "rev-vdW-DF2": -0.27, "RPBE-D3": -0.3, "HSE06-D3": -0.4, "ωB97M-V": -0.35}, {"member": "InP(100)-(2×2), ending in P dimers with one H each", "note": "0.7 per nm²; no bond to the surface; its class is unchecked against measurements", "r²SCAN+rVV10": -0.38, "rev-vdW-DF2": -0.34, "RPBE-D3": -0.36, "HSE06-D3": -0.45, "ωB97M-V": -0.41}], "agreement": {"margin": 0.05, "all methods": {"on_each_member's_sign": {"agree": 6, "disagree": 0}, "on_each_pair's_order": {"agree": 8, "disagree": 0, "too_close_to_tell": 7}}, "rev-vdW-DF2 against r²SCAN+rVV10": {"on_each_member's_sign": {"agree": 6, "disagree": 0}, "on_each_pair's_order": {"agree": 11, "disagree": 0, "too_close_to_tell": 4}, "mean_difference": 0.0217, "mean_absolute_difference_as_percent_of_the_mean_size": 8.8, "mean_absolute_difference_in_changes_between_members_as_percent_of_their_mean_size": 19.9}, "RPBE-D3 against r²SCAN+rVV10": {"on_each_member's_sign": {"agree": 6, "disagree": 0}, "on_each_pair's_order": {"agree": 9, "disagree": 0, "too_close_to_tell": 6}, "mean_difference": 0.005, "mean_absolute_difference_as_percent_of_the_mean_size": 3.4, "mean_absolute_difference_in_changes_between_members_as_percent_of_their_mean_size": 13.0}, "HSE06-D3 against r²SCAN+rVV10": {"on_each_member's_sign": {"agree": 6, "disagree": 0}, "on_each_pair's_order": {"agree": 10, "disagree": 0, "too_close_to_tell": 5}, "mean_difference": -0.0717, "mean_absolute_difference_as_percent_of_the_mean_size": 29.1, "mean_absolute_difference_in_changes_between_members_as_percent_of_their_mean_size": 28.1}, "ωB97M-V against r²SCAN+rVV10": {"on_each_member's_sign": {"agree": 6, "disagree": 0}, "on_each_pair's_order": {"agree": 11, "disagree": 0, "too_close_to_tell": 4}, "mean_difference": -0.0417, "mean_absolute_difference_as_percent_of_the_mean_size": 16.9, "mean_absolute_difference_in_changes_between_members_as_percent_of_their_mean_size": 18.5}}}]}